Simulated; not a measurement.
{"series": "Adsorption of HfCl4 on β-Ga₂O₃(010)", "what_changes": "how the surface is ended", "about": "These values are gathered from the members' own records, and the series may have further members that aren't given here. A pair of members is compared in the methods that have both. The methods disagree on it if two put it in opposite orders, each by more than any stated margin, and it's otherwise too close to tell if one is within that margin. Signs are counted likewise. A percentage is null where the mean size is within the margin. Agreement between methods doesn't show that they're right.", "quantities": [{"quantity": "adsorption energy, in eV", "methods_and_checks": ["Plane-wave PAW DFT, with one adsorbate in a periodic slab's cell. A learned potential proposed the poses, r²SCAN+rVV10 relaxed the best, and the other functionals took its lowest structure, which they relaxed again on metals and left as it was elsewhere, so another form may be lower in them. Each value is for the lowest structure found in which the adsorbate stays whole, counted from the clean slab and the free adsorbate, and is negative for binding. A member that reacted in every start, or in effect in its lowest structure, is missing. Reactions weren't searched for and no barrier was calculated, so a member with no remark on a lower product may be only metastable too. Members can also differ in their cell, as each one's coverage shows, and unlike surfaces in their slab's thickness and in how fully they're ended."], "members": [{"member": "bare β-Ga₂O₃(010)", "note": "0.7 per nm²; Hf bonded to the surface's O at 2.06 Å, with 1 Ga–O bond of the slab opened; counted from a metastable form of the clean slab; the search also met a lower product of a reaction, at -4.47 eV in r²SCAN+rVV10; its class is unchecked against measurements", "r²SCAN+rVV10": -3.89, "rev-vdW-DF2": -3.36, "RPBE-D3": -2.99, "HSE06-D3": -4.04, "ωB97M-V": -4.02}, {"member": "fluorinated β-Ga₂O₃(010), with 2.9 terminal F and 8.7 bridging F per nm²", "note": "0.7 per nm²; Hf bonded to the surface's F at 2.16 Å, with 1 Ga–F bond of the slab opened; counted from a metastable form of the clean slab; the search also met a lower product of a reaction, at -2.49 eV in r²SCAN+rVV10; its class is unchecked against measurements", "r²SCAN+rVV10": -2.27, "rev-vdW-DF2": -1.6, "RPBE-D3": -0.78, "HSE06-D3": -2.13, "ωB97M-V": -2.26}, {"member": "hydroxylated β-Ga₂O₃(010), with 5.8 terminal OH and 5.8 bridging OH per nm²", "note": "0.7 per nm²; Hf bonded to the surface's O at 2.18 Å, hydrogen-bonded; counted from a metastable form of the clean slab; its class is unchecked against measurements", "r²SCAN+rVV10": -2.52, "rev-vdW-DF2": -2.13, "RPBE-D3": -1.99, "HSE06-D3": -2.64, "ωB97M-V": -2.63}], "agreement": {"margin": 0.05, "all methods": {"on_each_member's_sign": {"agree": 3, "disagree": 0}, "on_each_pair's_order": {"agree": 3, "disagree": 0}}, "rev-vdW-DF2 against r²SCAN+rVV10": {"on_each_member's_sign": {"agree": 3, "disagree": 0}, "on_each_pair's_order": {"agree": 3, "disagree": 0}, "mean_difference": 0.53, "mean_absolute_difference_as_percent_of_the_mean_size": 18.3, "mean_absolute_difference_in_changes_between_members_as_percent_of_their_mean_size": 17.3}, "RPBE-D3 against r²SCAN+rVV10": {"on_each_member's_sign": {"agree": 3, "disagree": 0}, "on_each_pair's_order": {"agree": 3, "disagree": 0}, "mean_difference": 0.973, "mean_absolute_difference_as_percent_of_the_mean_size": 33.6, "mean_absolute_difference_in_changes_between_members_as_percent_of_their_mean_size": 59.3}, "HSE06-D3 against r²SCAN+rVV10": {"on_each_member's_sign": {"agree": 3, "disagree": 0}, "on_each_pair's_order": {"agree": 3, "disagree": 0}, "mean_difference": -0.0433, "mean_absolute_difference_as_percent_of_the_mean_size": 4.7, "mean_absolute_difference_in_changes_between_members_as_percent_of_their_mean_size": 17.9}, "ωB97M-V against r²SCAN+rVV10": {"on_each_member's_sign": {"agree": 3, "disagree": 0}, "on_each_pair's_order": {"agree": 3, "disagree": 0}, "mean_difference": -0.0767, "mean_absolute_difference_as_percent_of_the_mean_size": 2.9, "mean_absolute_difference_in_changes_between_members_as_percent_of_their_mean_size": 8.6}}}]}